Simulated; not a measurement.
{"property": "segregation of a dopant, solute or vacancy to a planar fault", "host": "Ge", "host_structure": "diamond-cubic", "fault": "intrinsic stacking fault on (1 1 1)", "guest": "Tl on a site of Ge, at a charge of −1", "series": ["Guests on sites of Ge at the intrinsic stacking fault on (1 1 1) in diamond-cubic Ge"], "definition": "A segregation energy is that of the cell with the guest at a site, less that with it at the reference, 12.7 Å from the fault's middle. A negative one means that the fault binds the guest. The cell has a uniform background of opposite charge, and no free carriers. The record is for this charge alone, which needn't be the stable one.", "method": "r²SCAN in VASP 6.6.1, with plane waves and PAW, in a fixed periodic cell of 192 sites, in which the faults lie 26 Å apart and the guest 13.9 Å from its images. The learned potential PET-MAD, which knows no charge, relaxed 20 starts, with the guest or its neighbours pushed off each site. r²SCAN relaxed every atom, from each ideal site, shaken and without symmetry. It took the PAW files Ge and Tl_d, and our own optimiser moved the atoms. Any Bader charges are critic2's, on VASP's grid, and any moments are within the PAW spheres. The plane waves had a cutoff of 350 eV, with Gaussian smearing of 0.01 eV, and energies are taken to zero width. The k-mesh was 2×2×1, shifted off Γ. Each final structure was run with and without spin, unless it had closed shells and a gap of over 0.4 eV, and the lower state kept. HSE06 and PBEsol repeated the main sites as single points on r²SCAN's structures, at 350 and 350 eV. The structures were scaled by 1.004 for PBEsol, which brings the pure host to that functional's own volume. HSE06 began from r²SCAN's spin, at the one k-point (¼, ¼, ¼) and with a coarser grid for the orbitals, and its energies add r²SCAN's change from those to its own mesh and grid. There is no spin–orbit coupling, and no vibration or temperature. Neighbours are listed out to 3.00 Å, or to 1.22 times the nearest one's distance if that is more. The clean fault's and the perfect crystal's values are from smaller cells, with their own meshes and cutoffs. VASP's warning BRMIX is harmless where it comes from starting a charged cell with neutral atoms' densities.", "known_errors": "No segregation energy has been checked against a measurement. Wider or longer cells moved ten guests' energies by 0.003 eV (3%) on average, and at most by 0.019. A search with about three times the starts, and harder shakes, changed one of 32 cases drawn at random by over 0.01 eV: an interstitial H, by 0.08. None of those guests had a lone pair. Any checks and tests that are quoted were made in another program, our DFT code, on like cells. On 33 cases in semiconductors, the two programs' segregation energies differed on average by 0.005 eV (2%) in r²SCAN and 0.004 (2%) in HSE06, and at most by 0.04 of 1.5 eV.", "segregation_energy_on_the_site_nearest_the_fault's_middle_eV": {"r2SCAN": -0.036, "HSE06": -0.034, "PBEsol": -0.022}, "agreement": "The methods agree on the sign. They span 0.014, or 46% of their mean size.", "sites": [{"height_ang": -0.41, "segregation_energy_eV": {"r2SCAN": -0.036, "HSE06": -0.034, "PBEsol": -0.022}, "r2SCAN": {"without_the_guest": {"stacking": "hexagonal", "neighbours_ang": "3 Ge at 2.462, 1 Ge at 2.476"}, "neighbours_ang": "4 Ge at 2.594", "move_off_the_site_ang": 0.02, "bader_charge_e": 0.0, "gap_on_a_mesh_that_misses_the_band_edges_eV": 0.7}}, {"height_ang": -2.89, "segregation_energy_eV": {"r2SCAN": -0.032, "HSE06": -0.032, "PBEsol": -0.023}, "r2SCAN": {"without_the_guest": {"stacking": "hexagonal", "neighbours_ang": "3 Ge at 2.460, 1 Ge at 2.476"}, "neighbours_ang": "3 Ge at 2.587, 1 Ge at 2.598", "move_off_the_site_ang": 0.0, "bader_charge_e": 0.0, "gap_on_a_mesh_that_misses_the_band_edges_eV": 0.74}}, {"height_ang": -3.71, "segregation_energy_eV": {"r2SCAN": 0.007}, "r2SCAN": {"without_the_guest": {"stacking": "cubic", "neighbours_ang": "4 Ge at 2.460"}, "neighbours_ang": "4 Ge at 2.588", "move_off_the_site_ang": 0.01, "bader_charge_e": 0.0, "gap_on_a_mesh_that_misses_the_band_edges_eV": 0.72}}, {"height_ang": -10.27, "segregation_energy_eV": {"r2SCAN": -0.001}, "r2SCAN": {"without_the_guest": {"stacking": "cubic", "neighbours_ang": "4 Ge at 2.459"}, "neighbours_ang": "4 Ge at 2.584", "move_off_the_site_ang": 0.0, "bader_charge_e": 0.0, "gap_on_a_mesh_that_misses_the_band_edges_eV": 0.79}}, {"height_ang": -12.73, "role": "the reference", "stands_at_eV": 0.0, "r2SCAN": {"without_the_guest": {"stacking": "cubic", "neighbours_ang": "4 Ge at 2.459"}, "neighbours_ang": "3 Ge at 2.583, 1 Ge at 2.588", "move_off_the_site_ang": 0.0, "bader_charge_e": 0.0, "gap_on_a_mesh_that_misses_the_band_edges_eV": 0.79}}], "clean_fault_r2SCAN": {"energy_mJ_per_m2": 77.3, "expansion_along_the_normal_ang": 0.038, "volume_for_each_site_ang3": 22.94}, "perfect_crystal_r2SCAN": {"space_group": "Fd-3m (227)", "unstrained_cell_to_which_the_indices_refer": {"a_ang": 5.68, "b_ang": 5.68, "c_ang": 5.68, "alpha": 90.0, "beta": 90.0, "gamma": 90.0}, "bulk_modulus_at_fixed_shape_and_sites_GPa": 73, "unstrained_gap_on_its_own_denser_mesh_eV": 0.37}, "structures_r2SCAN": {"about": "The atoms are those nearest the guest, in Å from it, with z along the fault's normal.", "cell_ang": [[12.049, -6.957, 0.0], [0.0, 13.913, 0.0], [0.0, 0.0, 26.272]], "at_a_height_of_-0.41_ang": ["Tl 0.000 0.000 0.000", "Ge 2.110 1.218 0.888", "Ge -0.001 -2.438 0.887", "Ge -2.112 1.218 0.888", "Ge 0.000 0.000 -2.597", "Ge 2.005 -3.521 0.038", "Ge -2.046 3.497 0.038", "Ge 2.012 1.161 -3.321", "Ge -2.004 -3.523 0.037", "Ge -4.053 0.026 0.038", "Ge 2.049 3.498 0.038", "Ge 4.054 0.026 0.038", "Ge -2.014 1.162 -3.322", "Ge -0.001 -2.325 -3.322", "Ge 0.001 -2.353 3.339", "Ge -2.038 1.177 3.339", "Ge 2.039 1.177 3.339", "Ge 0.001 0.001 4.104"], "at_the_reference": ["Tl 0.000 0.000 0.000", "Ge 2.109 1.217 -0.859", "Ge -0.001 -2.436 -0.859", "Ge -2.110 1.218 -0.859", "Ge -0.001 0.001 2.588", "Ge 2.008 -3.518 -0.014", "Ge -2.043 3.497 -0.014", "Ge 2.043 1.179 -3.294", "Ge 2.044 3.498 -0.014", "Ge 4.051 0.021 -0.014", "Ge -2.007 -3.519 -0.014", "Ge -4.051 0.021 -0.014", "Ge -2.012 -1.160 3.320", "Ge 2.011 -1.161 3.320", "Ge 0.000 -2.359 -3.294", "Ge -2.043 1.179 -3.295", "Ge -0.001 2.324 3.320"]}, "run_times": ["r²SCAN relaxation of the perfect crystal, in VASP (2 atoms): 169 s on 16 vCPUs (AMD EPYC).", "r²SCAN relaxation of a fault, with single points of it and of the perfect crystal, in VASP (16 atoms): 243 s on 32 vCPUs (AMD EPYC).", "a search of a guest's sites and forms on the learned potential PET-MAD (192 atoms): 102 s on 16 vCPUs (AMD EPYC).", "r²SCAN runs of the wide cell without a guest, in VASP, 2 runs (192 atoms): 548 to 1,916 s each on 32 vCPUs (AMD EPYC, Intel Xeon).", "r²SCAN relaxation and single point of a guest at one site, in VASP, 5 runs (192 atoms): 972 to 1,945 s each on 32 vCPUs (AMD EPYC).", "HSE06 single points on r²SCAN's structures, in VASP, 3 runs (192 atoms): 2,046 to 2,960 s each on 32 vCPUs (AMD EPYC).", "PBEsol search for the perfect crystal's volume, in VASP (2 atoms): 15 s on 16 vCPUs (AMD EPYC).", "PBEsol single points on r²SCAN's structures, in VASP, 3 runs (192 atoms): 207 to 971 s each on 32 vCPUs (AMD EPYC, Intel Xeon)."]}